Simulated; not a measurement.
{"formula": "Ni4Au2Ge7", "space_group": "C2/m", "property": "plasma frequency and Fermi velocity", "method": {"name": "r²SCAN", "program": "The DFT code and BoltzTraP2 26.3.1", "known_error": "In our tests on 28 metals, its plasma frequencies missed the measured ones by 13% in the median and were mostly too high, most of all in the magnets Fe and FeSn, at 1.7 and 2.6 times the measured."}, "notes": ["BoltzTraP2 interpolated the bands from 2220 irreducible k-points. The sums over the Fermi surface are at 300 K, without spin–orbit coupling. The plasma frequency is Drude's, unscreened. All electrons are taken to have one mean free path λ, which isn't calculated. Correlations that make electrons heavier are left out."], "values": {"plasma_frequency_eV": 4.12, "rms_fermi_velocity_1e5_m_per_s": 5.95, "resistivity_times_mean_free_path_1e-16_ohm_m2": 19.0, "lowest_plasma_frequency_eV": 2.56, "highest_plasma_frequency_eV": 5.47, "resistivity_times_mean_free_path_along_best_axis_1e-16_ohm_m2": 11.9, "resistivity_times_mean_free_path_along_worst_axis_1e-16_ohm_m2": 39.1}, "structure": {"cell": {"a": 13.455, "b": 3.88, "c": 8.333, "beta": 111.16}, "sites": [["Ni", "4i", 0.1582, 0, 0.5934], ["Ni", "4i", 0.4995, 0, 0.1635], ["Au", "4i", 0.3149, 0, 0.8962], ["Ge", "2a", 0, 0, 0], ["Ge", "4i", 0.0025, 0, 0.3379], ["Ge", "4i", 0.335, 0, 0.2226], ["Ge", "4i", 0.3359, 0, 0.5793]], "relaxed_in": "r²SCAN", "starting_structure": "a guess, made by putting other elements into another crystal's structure, and relaxing or resizing it with learned potentials"}, "ground_state": {"method": "r²SCAN", "program": "dft", "energy_above_hull_meV_per_atom": 32, "magnetic_order": "none"}, "notes_on_the_results": {"notes": ["The plasma frequency is 5.47 eV along b, 3.79 at 17° from [10−1] and 2.56 at 11° from [101], with a root mean square of 4.12. On their own k-mesh, these sums have 0.29 states per eV and atom at the Fermi level.", "The resistivity times λ is 11.9 × 10⁻¹⁶ Ω m² along b, 20.6 at 18° from [10−1] and 39.1 at 10° from [101], with a harmonic mean of 19.0."]}, "run_times": {"this_property": ["r²SCAN single point with band energies, 9 runs (13 atoms, 225 k-points): from 20 s (bands at 121 k-points) to 41 s (bands at 740 k-points) on 16 vCPUs (AMD EPYC), summing to 4.6 min.", "BoltzTraP2, band interpolation and Boltzmann transport, 4 runs (13 atoms): from 4 s (7 bands, 121 irreducible k-points) to 21 s (8 bands, 2,220 irreducible k-points) on 4 vCPUs (Intel Xeon), summing to 37 s.", "Together these used 77 vCPU-minutes."]}}